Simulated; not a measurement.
{"material": "Fm-3m LaMg₃(100) on I4mm Pb₂ZrTiO₆(110) [perovskite (100)]", "family": "metals on semiconductors and insulators", "design": {"substrate": "Pb2ZrTiO6", "film": "LaMg3", "fit": 1}, "method": "One abrupt interface between two stoichiometric slabs in vacuum, at 0 K, with the film strained to the substrate. Indices are on the axes of each space group's standard setting. Each crystal was relaxed beforehand in r²SCAN+rVV10 in VASP. The learned potential PET-MAD ranked its faces and endings, and with D3 chose the arrangement, and but for magnetic metals and some other magnets set the film's thinning and inner displacements and each slab's far face, which DFT holds as they are. r²SCAN+rVV10 in our DFT code (PAW, 480 eV, dipole correction) relaxed up to 6 Å on each side of the interface, and the same atoms of each slab alone, for up to three pairs of endings. The values are those of the pair with the highest work of separation less the cost of its two cuts, which is the potential's less what the bare slabs gain in DFT. Band edges are those of the unstrained bulk crystals in HSE06, plus any spin–orbit shift, lined up by the atoms' potentials in each slab's middle, and followed to the interface along any field there. The spin–orbit shifts of Pb₂ZrTiO₆ are HSE06's own, on that build. They're how far the whole zone's edges move, against the mean potential, when the coupling is turned on.", "check_against_measurements": {"summary": "The barriers were compared with published measurements on 249 pairs, whatever face was measured and with a pair's two barriers related by its measured gap, and were 0.45 eV off for electrons and 0.53 for holes (root mean square), with the largest misses on wide gaps. Their differences between two substrates under one metal beat predicting none, though for electrons only narrowly without the gaps of over 5 eV, but those between two metals on one substrate didn't: they were 0.44 eV off against 0.38, though 70% of those measured at 0.2 eV or more had the right sign. The works were compared with those of 62 pairs, mostly from liquid drops on ceramics or glass and then raised by 28% (the median by which the solid metals' calculated surface energies exceed their liquids' measured surface tensions), and were 0.76 J/m² too high on average, most of all on nitrides, SiC and diamond, and their differences were worse than predicting none (1.04 against 0.54 J/m²). The dipole is unchecked. Where two metals' barriers were calculated to differ by 0.65 eV or more, the measured difference was typically a third of that, so a ranking of metals is the calculation's, and may not hold in real contacts. The 25 electron barriers that were calculated at 0.6 eV or less, with 1.5 eV or more for holes, were 0.5 eV too low on average. About a fifth of the library was added after this comparison: most of its magnets, ordered alloys and semimetals, every crystal of over 24 atoms, and those with Pr, Nd or a noble gas. Eleven electron barriers with those metals, seven of them Cr's, were then 0.77 eV off, or 0.43 without Cr on BN, which was 2.2 eV too low. Three more were stopped unfinished.", "properties": {"electron barrier": {"bar": "missed, with an error in a change of substrate of 0.63 eV, against a bar of 0.40 and 1.31 for predicting no change", "least_change_taken_as_resolved": "0.65 eV"}, "hole barrier": {"bar": "missed, with an error in a change of substrate of 0.80 eV, against a bar of 0.40 and 1.71 for predicting no change", "least_change_taken_as_resolved": "0.8 eV"}}, "failed": {"a barrier's change between two metals on one substrate": "an error of 0.44 eV, against a bar of 0.40 and 0.38 for predicting no change", "work of separation": "an error in a change of 1.04 J/m², against a bar of 0.45 and 0.54 for predicting no change"}}, "known_limit": "Against measurements of liquid metals on crystals with a gap, this method's works of separation did worse than predicting no change. They are those of ideal, clean faces, and can be many times the measured ones, above all on diamond, SiC and nitrides. Our DFT code often warns that a k-mesh, which is shifted off Γ, lacks the crystal's symmetry. For 107 bulk crystals with that warning, the HSE06 gaps were within 0.1 eV of VASP's. Its effect on the slabs is untested.", "warnings": ["Pb₂ZrTiO₆ is a small ordered cell, which stands for a crystal whose mixed atoms are usually disordered. Its gap and band edges may differ from a random one's by a few tenths of an eV.", "Nothing tests how far the two crystals would react in time, or whether this interface could be grown. Other faces, endings or oxygen contents can give very different values."], "caution": "Some of these results are doubtful; see the notes after them.", "substrate": {"formula": "Pb2ZrTiO6", "space_group": "I4mm", "lattice_lengths_A": [5.683, 5.683, 8.287], "face": "(110)", "cells_in_the_ending": 1, "outer_planes_before_relaxing": "ZrTiO₄, Pb₂O₂ at 2.0 Å", "on_the_relaxed_bare_face": "each element's outermost atom lies at a depth of 0.0 Å for O, 0.3 Å for Zr, 0.3 Å for Ti and 1.6 Å for Pb", "hse06_gap_eV": 3.11, "r2scan_rvv10_gap_without_spin_orbit_coupling_eV": 2.58, "spin_orbit_coupling_included": true, "bare_ionisation_energy_eV": 6.21, "bare_electron_affinity_eV": 3.1}, "film": {"formula": "LaMg3", "space_group": "Fm-3m", "lattice_lengths_A": [7.47, 7.47, 7.47], "face": "(100)", "cells_in_the_ending": 1, "outer_planes_before_relaxing": "LaMg, Mg₂ at 1.9 Å", "on_the_relaxed_bare_face": "each element's outermost atom lies at a depth of 0.0 Å for La and 0.2 Å for Mg", "note": "The lattice lengths are the unstrained crystal's, and the bare levels the strained film's.", "bare_work_function_eV": 3.21}, "fit": "5 cells of LaMg₃(100) on 4 of Pb₂ZrTiO₆(110), with [031] along [1-11], in 133.2 Å² and 280 atoms; the film is strained by −0.8% and −3.8% in the plane and +2.7% along its normal", "values": {"electron_barrier_eV": null, "hole_barrier_eV": null, "work_of_separation_J_per_m2": 1.76, "shortest_distance_across_A": 2.09, "interface_dipole_eV": null}, "standard_errors": {"electron_barrier_eV": null, "hole_barrier_eV": null, "interface_dipole_eV": null}, "definitions": {"electron_barrier_eV": "The substrate's conduction edge less the Fermi level.", "hole_barrier_eV": "The Fermi level less the substrate's valence edge.", "work_of_separation_J_per_m2": "The energy to part the interface into two relaxed slabs, with the film still strained.", "shortest_distance_across_A": "The shortest distance between an atom of the substrate and one of the film.", "interface_dipole_eV": "How far joining raises the film's levels against the substrate's, from where a common vacuum level puts them.", "standard_errors": "Rough allowances for tied endings, a field in a slab, charge in r²SCAN's bands or a semimetal's gap on the k-mesh. They aren't statistical, and leave out the method's own error."}, "search": ["the learned potential PET-MAD, with D3's dispersion, relaxed 32 placings of 4 pairs of endings, and has a work of separation of 2.06 J/m² for this one", "Pb₂ZrTiO₆ ends, before relaxing and in one cell of its face, in ZrTiO₄, Pb₂O₂ at 2.0 Å", "LaMg₃ ends, before relaxing and in one cell of its face, in LaMg, Mg₂ at 1.9 Å", "Pb₂ZrTiO₆'s indices are on its ordered cell's axes, and its (110) is the (100) face of its parent perovskite"], "other_endings": null, "bonding": "shortest distance across 2.09 Å (Mg–O, the film's atom first); contacts within 1.17 times their covalent radii and 0.7 Å of both atoms' shortest: Mg–O 8.3 per nm² at 2.09–2.29 Å, La–O 13.5 per nm² at 2.45–2.79 Å, Mg–Ti 0.8 per nm² at 3.10 Å, La–Ti 0.8 per nm² at 3.20 Å, Mg–Zr 1.5 per nm² at 3.30–3.51 Å", "structure": {"cell_A": [[11.544, 0.0, 0.0], [-0.354, 11.539, 0.0], [0.0, 0.0, 48.0]], "symbols": "O Pb Pb O Zr Ti O O O O O Pb Pb O Zr Ti O O O O O Pb Pb O Zr Ti O O O O O Pb Pb O Zr Ti O O O O O Pb Pb O Zr Ti O O O O O Pb Pb O Zr Ti O O O O O Pb Pb O Zr Ti O O O O O Pb Pb O Zr Ti O O O O O Pb Pb O Zr Ti O O O O O Pb Pb O Zr Ti O O O O O Pb Pb O Zr Ti O O O O O Pb Pb O Zr Ti O O O O O Pb Pb O Zr Ti O O O O O Pb Pb O Zr Ti O O O O O Pb Pb O Zr Ti O O O O O Pb Pb O Zr Ti O O O O O Pb Pb O Zr Ti O O O O O Pb Pb O Zr Ti O O O O O Pb Pb O Zr Ti O O O O O Pb Pb O Zr Ti O O O O Mg Mg La Mg Mg Mg La Mg Mg Mg La Mg Mg Mg La Mg Mg Mg La Mg Mg Mg La Mg Mg Mg La Mg Mg Mg La Mg Mg Mg La Mg Mg Mg La Mg Mg Mg La Mg Mg Mg La Mg Mg Mg La Mg Mg Mg La Mg Mg Mg La Mg Mg Mg La Mg Mg Mg La Mg Mg Mg La Mg Mg Mg La Mg Mg Mg La Mg", "substrate_atoms": 200, "positions_from_the_learned_potential_A": [[4.8, 1.56, 6.99], [4.1, 3.86, 7.09], [1.29, 1.42, 7.02], [1.71, 3.7, 7.12], [4.5, 1.13, 8.98], [1.47, 4.09, 8.94], [3.43, 2.86, 9.04], [-0.03, 5.16, 8.88], [2.82, 5.53, 8.91], [0.63, 2.26, 9.08], [1.75, 3.92, 10.95], [1.43, 1.33, 11.1], [4.19, 4.09, 11.04], [4.72, 1.11, 11.07], [1.51, 4.14, 13.03], [4.49, 1.24, 13.03], [0.11, 5.5, 13.03], [3.18, 2.52, 13.03], [0.28, 2.45, 13.03], [3.16, 5.42, 13.03], [4.69, 1.05, 14.98], [4.25, 4.28, 15.04], [1.45, 1.39, 15.04], [1.72, 3.93, 15.1], [4.48, 1.25, 17.05], [1.52, 4.12, 17.05], [3.08, 2.61, 17.05], [0.2, 5.4, 17.05], [3.07, 5.33, 17.05], [0.36, 2.53, 17.05], [1.72, 3.93, 19.0], [1.45, 1.39, 19.06], [4.25, 4.28, 19.06], [4.69, 1.05, 19.12], [1.49, 4.12, 21.07], [4.47, 1.25, 21.05], [0.08, 5.5, 21.16], [3.18, 2.57, 21.12], [0.26, 2.44, 21.11], [3.15, 5.42, 21.1], [4.66, 1.08, 23.01], [4.27, 4.23, 22.84], [1.38, 1.34, 22.97], [1.68, 3.94, 23.16], [4.55, 1.2, 25.05], [1.55, 4.08, 25.11], [3.07, 2.66, 25.24], [0.19, 5.46, 25.3], [2.93, 5.5, 25.34], [0.2, 2.62, 25.31], [4.62, 7.33, 6.99], [3.92, 9.63, 7.09], [1.12, 7.19, 7.02], [1.54, 9.47, 7.12], [4.32, 6.9, 8.98], [1.3, 9.86, 8.94], [3.26, 8.63, 9.04], [-0.21, 10.93, 8.88], [2.64, 11.3, 8.91], [0.45, 8.03, 9.08], [1.57, 9.69, 10.95], [1.26, 7.1, 11.1], [4.01, 9.86, 11.04], [4.54, 6.88, 11.07], [1.33, 9.91, 13.03], [4.32, 7.01, 13.03], [-0.07, 11.27, 13.03], [3.0, 8.28, 13.03], [0.1, 8.22, 13.03], [2.98, 11.19, 13.03], [4.51, 6.82, 14.98], [4.07, 10.05, 15.04], [1.27, 7.16, 15.04], [1.54, 9.7, 15.1], [4.31, 7.02, 17.05], [1.34, 9.89, 17.05], [2.9, 8.38, 17.05], [0.03, 11.17, 17.05], [2.9, 11.1, 17.05], [0.18, 8.3, 17.05], [1.54, 9.7, 19.0], [1.27, 7.16, 19.06], [4.07, 10.05, 19.06], [4.51, 6.82, 19.12], [1.37, 9.87, 21.06], [4.29, 7.03, 21.03], [-0.07, 11.25, 21.21], [3.02, 8.33, 21.06], [0.07, 8.24, 21.13], [2.98, 11.2, 21.09], [4.51, 6.86, 23.03], [4.08, 10.05, 22.93], [1.17, 7.12, 23.04], [1.62, 9.71, 23.13], [4.36, 6.97, 25.03], [1.32, 9.88, 25.08], [2.87, 8.33, 25.33], [0.01, 11.24, 25.15], [2.81, 11.18, 25.23], [0.22, 8.25, 25.1], [10.57, 1.56, 6.99], [9.87, 3.86, 7.09], [7.07, 1.42, 7.02], [7.49, 3.7, 7.12], [10.27, 1.13, 8.98], [7.24, 4.09, 8.94], [9.21, 2.86, 9.04], [5.74, 5.16, 8.88], [8.59, 5.53, 8.91], [6.4, 2.26, 9.08], [7.52, 3.92, 10.95], [7.2, 1.33, 11.1], [9.96, 4.09, 11.04], [10.49, 1.11, 11.07], [7.28, 4.14, 13.03], [10.27, 1.24, 13.03], [5.88, 5.5, 13.03], [8.95, 2.52, 13.03], [6.05, 2.45, 13.03], [8.93, 5.42, 13.03], [10.46, 1.05, 14.98], [10.02, 4.28, 15.04], [7.22, 1.39, 15.04], [7.49, 3.93, 15.1], [10.25, 1.25, 17.05], [7.29, 4.12, 17.05], [8.85, 2.61, 17.05], [5.98, 5.4, 17.05], [8.85, 5.33, 17.05], [6.13, 2.53, 17.05], [7.49, 3.93, 19.0], [7.22, 1.39, 19.06], [10.02, 4.28, 19.06], [10.46, 1.05, 19.12], [7.34, 4.1, 21.06], [10.25, 1.26, 21.06], [5.9, 5.48, 21.2], [8.9, 2.49, 21.09], [6.03, 2.47, 21.11], [8.91, 5.45, 21.13], [10.39, 1.06, 23.09], [10.13, 4.45, 23.09], [7.22, 1.28, 22.83], [7.5, 3.97, 23.16], [10.3, 1.1, 25.13], [7.39, 4.12, 25.05], [8.79, 2.56, 25.39], [6.06, 5.56, 25.24], [8.89, 5.38, 25.22], [6.08, 2.65, 25.27], [10.4, 7.33, 6.99], [9.69, 9.63, 7.09], [6.89, 7.19, 7.02], [7.31, 9.47, 7.12], [10.09, 6.9, 8.98], [7.07, 9.86, 8.94], [9.03, 8.63, 9.04], [5.57, 10.93, 8.88], [8.41, 11.3, 8.91], [6.22, 8.03, 9.08], [7.34, 9.69, 10.95], [7.03, 7.1, 11.1], [9.78, 9.86, 11.04], [10.31, 6.88, 11.07], [7.1, 9.91, 13.03], [10.09, 7.01, 13.03], [5.7, 11.27, 13.03], [8.77, 8.28, 13.03], [5.87, 8.22, 13.03], [8.75, 11.19, 13.03], [10.29, 6.82, 14.98], [9.84, 10.05, 15.04], [7.04, 7.16, 15.04], [7.31, 9.7, 15.1], [10.08, 7.02, 17.05], [7.12, 9.89, 17.05], [8.68, 8.38, 17.05], [5.8, 11.17, 17.05], [8.67, 11.1, 17.05], [5.95, 8.3, 17.05], [7.31, 9.7, 19.0], [7.04, 7.16, 19.06], [9.84, 10.05, 19.06], [10.29, 6.82, 19.12], [7.14, 9.85, 21.06], [10.09, 7.01, 21.05], [5.76, 11.27, 21.18], [8.77, 8.31, 21.12], [5.88, 8.21, 21.12], [8.76, 11.17, 21.12], [10.24, 6.85, 23.13], [9.98, 10.03, 22.85], [7.03, 6.97, 22.87], [7.39, 9.71, 23.19], [10.05, 7.12, 25.29], [7.08, 9.85, 25.03], [8.5, 8.4, 25.69], [5.76, 11.23, 25.18], [8.43, 11.24, 25.57], [5.82, 8.43, 25.39], [11.28, 0.81, 40.98], [2.88, 11.19, 41.01], [0.61, 10.04, 38.96], [2.01, 1.96, 38.97], [2.89, 11.19, 37.04], [11.28, 0.81, 37.09], [2.01, 1.96, 35.2], [0.61, 10.04, 35.2], [11.28, 0.81, 33.26], [2.88, 11.19, 33.3], [0.37, 9.93, 31.24], [1.93, 1.97, 31.37], [2.87, 11.1, 29.73], [11.09, 0.91, 29.2], [1.76, 1.21, 26.86], [0.74, 9.72, 28.09], [1.84, 7.73, 40.98], [5.33, 6.57, 41.01], [3.06, 5.42, 38.96], [4.11, 8.88, 38.97], [5.34, 6.58, 37.04], [1.83, 7.73, 37.09], [4.1, 8.88, 35.2], [3.06, 5.42, 35.2], [1.83, 7.73, 33.26], [5.33, 6.58, 33.3], [3.07, 5.46, 31.56], [4.14, 8.82, 31.44], [4.9, 6.7, 28.97], [2.0, 7.56, 29.43], [4.16, 9.76, 26.85], [1.47, 6.93, 26.35], [6.38, 10.04, 40.98], [9.88, 8.88, 41.01], [7.61, 7.73, 38.96], [8.65, 11.19, 38.97], [9.88, 8.88, 37.04], [6.38, 10.04, 37.09], [8.65, 11.19, 35.2], [7.6, 7.73, 35.2], [6.38, 10.04, 33.26], [9.88, 8.88, 33.3], [7.74, 7.55, 30.88], [8.63, 11.17, 31.39], [10.58, 6.95, 28.69], [6.25, 10.11, 29.43], [9.04, 9.99, 27.62], [7.03, 7.08, 26.67], [8.83, 5.42, 40.98], [0.78, 4.26, 41.01], [10.06, 3.12, 38.96], [11.1, 6.57, 38.97], [0.79, 4.27, 37.04], [8.83, 5.42, 37.09], [11.1, 6.58, 35.2], [10.05, 3.11, 35.2], [8.83, 5.42, 33.26], [0.78, 4.27, 33.3], [10.06, 3.36, 31.12], [11.21, 6.55, 31.59], [1.46, 4.31, 28.87], [7.41, 4.62, 28.77], [10.23, 4.01, 26.84], [7.4, 1.23, 26.22], [4.29, 3.11, 40.98], [7.78, 1.96, 41.01], [5.51, 0.81, 38.96], [6.56, 4.26, 38.97], [7.79, 1.96, 37.04], [4.28, 3.12, 37.09], [6.55, 4.27, 35.2], [5.51, 0.81, 35.2], [4.28, 3.11, 33.26], [7.78, 1.96, 33.3], [5.55, 0.82, 31.53], [6.56, 4.27, 31.61], [7.95, 1.63, 29.23], [4.31, 3.24, 29.8], [4.53, 4.13, 26.69], [5.19, 1.08, 28.23]], "relaxed_positions_A": [[4.8, 1.56, 6.99], [4.1, 3.86, 7.09], [1.29, 1.42, 7.02], [1.71, 3.7, 7.12], [4.5, 1.13, 8.98], [1.47, 4.09, 8.94], [3.43, 2.86, 9.04], [-0.03, 5.16, 8.88], [2.82, 5.53, 8.91], [0.63, 2.26, 9.08], [1.75, 3.92, 10.95], [1.43, 1.33, 11.1], [4.19, 4.09, 11.04], [4.72, 1.11, 11.07], [1.51, 4.14, 13.03], [4.49, 1.24, 13.03], [0.11, 5.5, 13.03], [3.18, 2.52, 13.03], [0.28, 2.45, 13.03], [3.16, 5.42, 13.03], [4.69, 1.05, 14.98], [4.25, 4.28, 15.04], [1.45, 1.39, 15.04], [1.72, 3.93, 15.1], [4.48, 1.25, 17.05], [1.52, 4.12, 17.05], [3.08, 2.61, 17.05], [0.2, 5.4, 17.05], [3.07, 5.33, 17.05], [0.36, 2.53, 17.05], [1.72, 3.93, 19.0], [1.45, 1.39, 19.06], [4.25, 4.28, 19.06], [4.69, 1.05, 19.12], [1.49, 4.13, 21.07], [4.49, 1.23, 21.06], [0.09, 5.52, 21.18], [3.18, 2.56, 21.14], [0.26, 2.46, 21.11], [3.17, 5.39, 21.11], [4.65, 1.07, 23.03], [4.22, 4.1, 22.83], [1.38, 1.3, 22.91], [1.71, 3.91, 23.19], [4.52, 1.19, 25.07], [1.52, 4.09, 25.15], [3.08, 2.68, 25.29], [0.19, 5.48, 25.41], [2.91, 5.5, 25.4], [0.16, 2.64, 25.4], [4.62, 7.33, 6.99], [3.92, 9.63, 7.09], [1.12, 7.19, 7.02], [1.54, 9.47, 7.12], [4.32, 6.9, 8.98], [1.3, 9.86, 8.94], [3.26, 8.63, 9.04], [-0.21, 10.93, 8.88], [2.64, 11.3, 8.91], [0.45, 8.03, 9.08], [1.57, 9.69, 10.95], [1.26, 7.1, 11.1], [4.01, 9.86, 11.04], [4.54, 6.88, 11.07], [1.33, 9.91, 13.03], [4.32, 7.01, 13.03], [-0.07, 11.27, 13.03], [3.0, 8.28, 13.03], [0.1, 8.22, 13.03], [2.98, 11.19, 13.03], [4.51, 6.82, 14.98], [4.07, 10.05, 15.04], [1.27, 7.16, 15.04], [1.54, 9.7, 15.1], [4.31, 7.02, 17.05], [1.34, 9.89, 17.05], [2.9, 8.38, 17.05], [0.03, 11.17, 17.05], [2.9, 11.1, 17.05], [0.18, 8.3, 17.05], [1.54, 9.7, 19.0], [1.27, 7.16, 19.06], [4.07, 10.05, 19.06], [4.51, 6.82, 19.12], [1.36, 9.87, 21.05], [4.3, 7.0, 21.05], [-0.03, 11.29, 21.2], [3.02, 8.32, 21.07], [0.09, 8.24, 21.14], [3.01, 11.17, 21.07], [4.53, 6.86, 23.05], [4.05, 9.98, 22.93], [1.16, 7.15, 23.03], [1.68, 9.68, 23.13], [4.33, 6.95, 25.03], [1.27, 9.9, 25.07], [2.87, 8.31, 25.32], [0.02, 11.28, 25.11], [2.81, 11.16, 25.28], [0.19, 8.29, 25.16], [10.57, 1.56, 6.99], [9.87, 3.86, 7.09], [7.07, 1.42, 7.02], [7.49, 3.7, 7.12], [10.27, 1.13, 8.98], [7.24, 4.09, 8.94], [9.21, 2.86, 9.04], [5.74, 5.16, 8.88], [8.59, 5.53, 8.91], [6.4, 2.26, 9.08], [7.52, 3.92, 10.95], [7.2, 1.33, 11.1], [9.96, 4.09, 11.04], [10.49, 1.11, 11.07], [7.28, 4.14, 13.03], [10.27, 1.24, 13.03], [5.88, 5.5, 13.03], [8.95, 2.52, 13.03], [6.05, 2.45, 13.03], [8.93, 5.42, 13.03], [10.46, 1.05, 14.98], [10.02, 4.28, 15.04], [7.22, 1.39, 15.04], [7.49, 3.93, 15.1], [10.25, 1.25, 17.05], [7.29, 4.12, 17.05], [8.85, 2.61, 17.05], [5.98, 5.4, 17.05], [8.85, 5.33, 17.05], [6.13, 2.53, 17.05], [7.49, 3.93, 19.0], [7.22, 1.39, 19.06], [10.02, 4.28, 19.06], [10.46, 1.05, 19.12], [7.33, 4.11, 21.06], [10.26, 1.24, 21.07], [5.92, 5.52, 21.17], [8.87, 2.47, 21.1], [6.02, 2.49, 21.12], [8.93, 5.42, 21.13], [10.4, 1.08, 23.11], [10.06, 4.4, 23.07], [7.23, 1.33, 22.83], [7.53, 3.96, 23.17], [10.28, 1.1, 25.14], [7.37, 4.11, 25.08], [8.77, 2.56, 25.4], [6.06, 5.57, 25.3], [8.89, 5.35, 25.25], [6.05, 2.65, 25.26], [10.4, 7.33, 6.99], [9.69, 9.63, 7.09], [6.89, 7.19, 7.02], [7.31, 9.47, 7.12], [10.09, 6.9, 8.98], [7.07, 9.86, 8.94], [9.03, 8.63, 9.04], [5.57, 10.93, 8.88], [8.41, 11.3, 8.91], [6.22, 8.03, 9.08], [7.34, 9.69, 10.95], [7.03, 7.1, 11.1], [9.78, 9.86, 11.04], [10.31, 6.88, 11.07], [7.1, 9.91, 13.03], [10.09, 7.01, 13.03], [5.7, 11.27, 13.03], [8.77, 8.28, 13.03], [5.87, 8.22, 13.03], [8.75, 11.19, 13.03], [10.29, 6.82, 14.98], [9.84, 10.05, 15.04], [7.04, 7.16, 15.04], [7.31, 9.7, 15.1], [10.08, 7.02, 17.05], [7.12, 9.89, 17.05], [8.68, 8.38, 17.05], [5.8, 11.17, 17.05], [8.67, 11.1, 17.05], [5.95, 8.3, 17.05], [7.31, 9.7, 19.0], [7.04, 7.16, 19.06], [9.84, 10.05, 19.06], [10.29, 6.82, 19.12], [7.14, 9.87, 21.07], [10.1, 6.99, 21.08], [5.78, 11.31, 21.16], [8.77, 8.3, 21.13], [5.89, 8.22, 21.12], [8.79, 11.14, 21.12], [10.24, 6.85, 23.18], [9.87, 9.97, 22.91], [7.04, 7.0, 22.87], [7.43, 9.68, 23.21], [10.03, 7.09, 25.29], [7.02, 9.86, 25.1], [8.46, 8.32, 25.68], [5.71, 11.23, 25.24], [8.42, 11.25, 25.51], [5.76, 8.42, 25.48], [11.29, 0.84, 41.11], [2.89, 11.22, 41.14], [0.62, 10.07, 39.09], [2.02, 1.99, 39.1], [2.89, 11.22, 37.17], [11.29, 0.84, 37.23], [2.02, 1.99, 35.33], [0.61, 10.07, 35.33], [11.29, 0.84, 33.39], [2.89, 11.22, 33.44], [0.43, 9.97, 31.36], [1.94, 1.99, 31.5], [2.86, 11.19, 29.78], [11.1, 0.91, 29.29], [1.76, 1.21, 26.87], [0.71, 9.72, 28.12], [1.85, 7.76, 41.11], [5.34, 6.6, 41.14], [3.07, 5.45, 39.09], [4.12, 8.91, 39.1], [5.34, 6.61, 37.17], [1.84, 7.76, 37.23], [4.11, 8.91, 35.33], [3.06, 5.45, 35.33], [1.84, 7.76, 33.39], [5.34, 6.61, 33.44], [3.09, 5.48, 31.66], [4.11, 8.86, 31.53], [4.98, 6.74, 29.1], [2.04, 7.55, 29.42], [4.09, 9.7, 26.92], [1.45, 6.97, 26.34], [6.39, 10.07, 41.11], [9.88, 8.91, 41.14], [7.61, 7.76, 39.09], [8.66, 11.22, 39.1], [9.89, 8.91, 37.17], [6.39, 10.07, 37.23], [8.66, 11.22, 35.33], [7.61, 7.76, 35.33], [6.39, 10.07, 33.39], [9.88, 8.91, 33.44], [7.75, 7.62, 31.09], [8.63, 11.22, 31.49], [10.59, 6.98, 28.76], [6.21, 10.12, 29.55], [8.94, 10.02, 27.65], [6.99, 7.13, 26.7], [8.84, 5.45, 41.11], [0.79, 4.29, 41.14], [10.06, 3.15, 39.09], [11.11, 6.6, 39.1], [0.8, 4.3, 37.17], [8.84, 5.45, 37.23], [11.11, 6.61, 35.33], [10.06, 3.14, 35.33], [8.84, 5.45, 33.39], [0.79, 4.3, 33.44], [10.08, 3.35, 31.25], [11.21, 6.59, 31.67], [1.41, 4.26, 28.99], [7.42, 4.66, 28.89], [10.19, 3.99, 26.89], [7.39, 1.23, 26.23], [4.3, 3.14, 41.11], [7.79, 1.99, 41.14], [5.52, 0.84, 39.09], [6.57, 4.3, 39.1], [7.79, 1.99, 37.17], [4.29, 3.15, 37.23], [6.56, 4.3, 35.33], [5.51, 0.84, 35.33], [4.29, 3.14, 33.39], [7.79, 1.99, 33.44], [5.54, 0.84, 31.63], [6.57, 4.28, 31.71], [7.98, 1.69, 29.25], [4.26, 3.22, 29.89], [4.53, 4.13, 26.74], [5.25, 1.1, 28.29]], "largest_force_eV_per_A": 0.051}, "notes_on_the_results": {"warnings": ["The Fermi level has reached r²SCAN's own conduction band, whose carriers hold it back, so the barriers are less sure. The edges are read just behind the relaxed atoms.", "The joined cell has rearranged, moving an atom of Mg in LaMg₃ by 3.6 Å, and another search could end elsewhere.", "The comparison with measurements had no search of the whole zone, and took every spin–orbit shift from r²SCAN, so it doesn't test how the edges of Pb₂ZrTiO₆ are found here."], "why_null": "Values of electron_barrier_eV, hole_barrier_eV, interface_dipole_eV and other_endings that aren't known to be sound are left out."}, "run_times": ["structure search with the learned potential PET-MAD and D3 (280 atoms): 1,251 s on 16 vCPUs (AMD EPYC).", "r²SCAN+rVV10 potentials and edges of a bulk crystal in our DFT code (10 atoms): 7 s on 16 vCPUs (AMD EPYC).", "HSE06 band edges of a bulk crystal in our DFT code (10 atoms): 39 s on 16 vCPUs (Intel Xeon).", "r²SCAN+rVV10 relaxation of a slab in our DFT code, 6 runs (80 to 280 atoms): 49 to 3,665 s each on 16 vCPUs (AMD EPYC).", "r²SCAN+rVV10 single point of a slab in our DFT code, 3 runs (200 to 280 atoms): 328 to 642 s each on 60 vCPUs (AMD EPYC, Intel Xeon).", "r²SCAN+rVV10 single point of a slab in our DFT code, 2 runs (80 atoms): 51 to 137 s each on 16 vCPUs (AMD EPYC).", "HSE06 band edges of Pb₂ZrTiO₆, at listed points and over the zone, in our DFT code (10 atoms): 21 s on 16 vCPUs (AMD EPYC).", "HSE06 band edges of Pb₂ZrTiO₆ over the zone, without and with spin–orbit coupling, each started from r²SCAN, in our DFT code (10 atoms): 351 s on 16 vCPUs (Intel Xeon)."]}